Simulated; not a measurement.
{"title": "Ordered monolayers of R–OH (R = phenyl) on bare RuAl(110)", "method": "Plane-wave PAW DFT in VASP 6.6.1, at 0 K with no vibrations. rev-vdW-DF2 relaxed the structures, and r²SCAN+rVV10, optB88-vdW and BEEF-vdW are single points on those. The three vdW-DFs use VASP's recommended PAW datasets at 500 eV, and r²SCAN+rVV10 harder ones at 600 eV. The single points have real-space projectors, a dipole correction and on a metal a finer mesh of k-points than the relaxations. Smearing is Gaussian, of 0.15 eV on a metal and otherwise 0.03, and energies are extrapolated to none. At each density, rigid molecules with extended chains were packed from random starts, the learned potential PET-MAD-S with D3 relaxed and varied the best of those, and DFT relaxed the lowest few. The free molecule is the lowest of up to four conformers, with its chain extended. Further searches started with a ring lying flat on the face, and at each density also with an upright molecule beside it. That one was free to leave the face.", "known_errors": "This kind of calculation missed our marks against measured monolayers, each of which was compared at its measured density, or else at the one with the lowest energy per molecule. For 33 layers the change of work function was off by 0.5 to 0.6 eV (69 to 87%, by the functional), mostly too negative, which is about as poor as guessing one value. Only 8 of those were measured from a clean face, and there rev-vdW-DF2 was off by 0.4 eV (56%). The tilts of 22 were off by 23° (109%), mostly too large. The thicknesses of 13 were off by 18%, and the densities of 18 by 19%, both mostly too small. The energies are unchecked. A second, harder search of 55 random layers found a packing over 0.1 eV lower for 3 of them, by up to 0.3 eV (16%). It moved their changes of work function, which depend strongly on the packing, by about 0.14 eV (12%) on average, and by up to 1.6 eV. Finer k-points moved 16 layers' energies by at most 0.02 eV (0.3% on average). The layer is a perfect crystal with at most three molecules in its cell, on a flat face. So small a cell can space the heads unevenly, which overstates a layer's crowding. A real layer has disordered chains, domains and pinholes, and may rebuild the face, as thiolates do on Cu, Ag and Au by binding adatoms. The search started from the stated form of the head, with acidic protons free to move, so another form may be lower. No barrier to forming the layer, or to its falling apart, was calculated. The energies leave out the entropy that a gas loses on binding, and any solvent, so they don't by themselves say which density forms. ", "face": {"name": "bare RuAl(110)", "made": "The slab was cut from the bulk crystal, with 4 atomic layers. The lowest 2 are held at the bulk's places. It keeps the lattice constants of r²SCAN+rVV10, and was relaxed again in each layer's own cell.", "caveat": "In r²SCAN+rVV10 this slab is slightly lower with weak magnetic moments, which may be an artefact of the functional."}, "molecule": {"formula": "C₆H₆O", "smiles": "Oc1ccccc1", "R": "phenyl"}, "equation": "R–OH → RO* + ½ H₂", "notation": "* marks what is on the face, and a negative energy is downhill from the clean face and the gas. A tilt is from the face's normal, and the thickness runs from the clean face's highest atom to each molecule's highest, both other than H, and is averaged over the cell's molecules. The change of work function is that of the vacuum level over the face, against that under the slab.", "layers": [{"molecules_per_nm²": 3.99, "area_per_molecule_Å²": 25.1, "molecules_in_the_cell": 2, "k_points": "6×6", "energy_of_the_equation_per_molecule_eV": {"rev-vdW-DF2": -1.34, "r²SCAN+rVV10": -1.46, "optB88-vdW": -1.43, "BEEF-vdW": -0.71}, "energy_per_area_in_rev-vdW-DF2_eV_per_nm²": -5.3, "change_of_work_function_eV": {"rev-vdW-DF2": -1.28, "r²SCAN+rVV10": -1.32, "optB88-vdW": -1.23, "BEEF-vdW": -1.17}, "work_function_of_the_clean_slab_eV": {"rev-vdW-DF2": 4.94, "r²SCAN+rVV10": 4.82, "optB88-vdW": 4.92, "BEEF-vdW": 4.92}, "tilt_of_each_tail_degrees": [48, 48], "thickness_Å": 4.4, "each_molecule's_bonds_to_the_face_Å": ["O–Al 1.90, O–Ru 2.26, C–Ru 2.33, C–Ru 2.70", "O–Al 1.90, O–Ru 2.26, C–Ru 2.33, C–Ru 2.69"], "packings_relaxed_with_the_potential": 70, "DFT's_other_packings_above_it_eV_per_molecule": [0.02, 0.05, 0.19], "doubts": ["Some of these results are doubtful; see the notes after them."], "notes_on_the_results": {"doubts": ["A ring has leant over, and binds the metal through its own carbons, so its values are unlike an upright layer's, which in BEEF-vdW is often the lower."]}}, {"molecules_per_nm²": 3.19, "area_per_molecule_Å²": 31.3, "molecules_in_the_cell": 2, "k_points": "5×6", "energy_of_the_equation_per_molecule_eV": {"rev-vdW-DF2": -1.52, "r²SCAN+rVV10": -1.58, "optB88-vdW": -1.53, "BEEF-vdW": -0.87}, "energy_per_area_in_rev-vdW-DF2_eV_per_nm²": -4.8, "change_of_work_function_eV": {"rev-vdW-DF2": -1.26, "r²SCAN+rVV10": -1.31, "optB88-vdW": -1.23, "BEEF-vdW": -1.14}, "work_function_of_the_clean_slab_eV": {"rev-vdW-DF2": 4.95, "r²SCAN+rVV10": 4.82, "optB88-vdW": 4.92, "BEEF-vdW": 4.91}, "tilt_of_each_tail_degrees": [7, 87], "thickness_Å": 3.9, "each_molecule's_bonds_to_the_face_Å": ["O–Al 2.03, O–Al 2.04, O–Ru 2.42", "O–Al 2.03, C–Ru 2.20, C–Ru 2.24, C–Al 2.25, O–Ru 2.26, C–Ru 2.31, C–Ru 2.39"], "packings_relaxed_with_the_potential": 62, "DFT's_other_packings_above_it_eV_per_molecule": [0.0, 0.02, 0.03], "doubts": ["Some of these results are doubtful; see the notes after them."], "notes_on_the_results": {"doubts": ["A ring has leant over, and binds the metal through its own carbons, so its values are unlike an upright layer's, which in BEEF-vdW is often the lower."]}}], "between_the_densities": {"molecules_per_nm²_with_the_lowest_energy_per_molecule": {"rev-vdW-DF2": 3.19, "r²SCAN+rVV10": 3.19, "optB88-vdW": 3.19, "BEEF-vdW": 3.19}, "one_density_is_within_0.05_eV_of_the_lowest_in_every_method": true, "energy_of_each_added_molecule_eV": {"from 3.19 to 3.99 per nm²": {"rev-vdW-DF2": -0.6, "r²SCAN+rVV10": -1.0, "optB88-vdW": -1.0, "BEEF-vdW": -0.1}}, "note": "An added molecule's energy is a small difference between two layers, which magnifies their errors several times."}, "structure_of_one_layer": {"molecules_per_nm²": 3.99, "cell_Å": [[-5.954, 4.21, 0.0], [-5.954, -4.21, 0.0], [0.0, 0.0, 30.0]], "atoms_Å": ["Ru -5.95 2.10 1.00 held", "Al -4.47 0.00 1.00 held", "Ru -5.95 0.00 3.10 held", "Al -4.47 2.10 3.10 held", "Ru -5.96 2.11 5.24", "Al -10.42 0.01 5.21", "Ru -5.97 -4.25 7.30", "Al -4.42 -2.16 7.26", "Ru -2.98 2.10 1.00 held", "Al -1.49 0.00 1.00 held", "Ru -2.98 0.00 3.10 held", "Al -7.44 -2.10 3.10 held", "Ru -2.97 2.10 5.19", "Al -7.45 0.00 5.22", "Ru -8.93 -0.01 7.38", "Al -7.49 2.05 7.33", "Ru -5.95 -2.10 1.00 held", "Al -10.42 0.00 1.00 held", "Ru 0.00 0.00 3.10 held", "Al -4.47 -2.10 3.10 held", "Ru -5.96 -2.10 5.24", "Al -4.47 0.01 5.21", "Ru -5.96 -0.04 7.30", "Al -4.43 2.05 7.26", "Ru -2.98 -2.10 1.00 held", "Al -7.44 0.00 1.00 held", "Ru -8.93 0.00 3.10 held", "Al -7.44 2.10 3.10 held", "Ru -2.97 -2.11 5.19", "Al -1.50 0.00 5.22", "Ru -2.98 -0.01 7.38", "Al -7.49 -2.16 7.33", "O -6.53 -1.57 8.86", "C -6.97 -0.62 9.73", "C -8.28 -0.07 9.61", "C -8.71 0.85 10.59", "C -7.87 1.24 11.63", "C -6.58 0.71 11.72", "C -6.13 -0.21 10.78", "H -9.11 -0.71 9.11", "H -9.73 1.25 10.52", "H -8.22 1.98 12.36", "H -5.92 1.02 12.53", "H -5.13 -0.66 10.84", "O -0.58 -1.57 8.86", "C -1.02 -0.62 9.73", "C -0.17 -0.21 10.77", "C -0.63 0.72 11.71", "C -1.92 1.25 11.62", "C -2.76 0.85 10.58", "C -2.33 -0.07 9.61", "H 0.82 -0.65 10.84", "H 0.04 1.03 12.52", "H -2.27 1.98 12.35", "H -3.78 1.24 10.51", "H -3.16 -0.72 9.11"]}, "run_times": ["rev-vdW-DF2 relaxation of a molecule in VASP, with the learned potential PET-MAD-S choosing the steps (13 atoms): 161 s on 32 vCPUs (AMD EPYC).", "single points of a molecule in VASP, in rev-vdW-DF2, optB88-vdW, BEEF-vdW (13 atoms): 359 s on 32 vCPUs (AMD EPYC).", "single points of a molecule in VASP, in r²SCAN+rVV10 (13 atoms): 249 s on 32 vCPUs (AMD EPYC).", "rev-vdW-DF2 relaxation of a molecule in VASP, with the learned potential PET-MAD-S choosing the steps (2 atoms): 160 s on 8 vCPUs (AMD EPYC).", "single points of a molecule in VASP, in rev-vdW-DF2, optB88-vdW, BEEF-vdW (2 atoms): 206 s on 8 vCPUs (AMD EPYC).", "single points of a molecule in VASP, in r²SCAN+rVV10 (2 atoms): 183 s on 8 vCPUs (AMD EPYC).", "search over packings with the learned potential PET-MAD-S and D3, 6 runs (56 to 64 atoms): 188 to 479 s each on 32 vCPUs (AMD EPYC, Intel Xeon).", "rev-vdW-DF2 relaxation in VASP, with the learned potential PET-MAD-S choosing the steps, 8 runs (56 to 64 atoms): 736 to 2,117 s each on 32 vCPUs (AMD EPYC, Intel Xeon).", "rev-vdW-DF2 relaxation in VASP, with the learned potential PET-MAD-S choosing the steps, 6 runs (32 to 40 atoms): 639 to 1,566 s each on 16 vCPUs (AMD EPYC, Intel Xeon).", "single points in VASP, in rev-vdW-DF2, optB88-vdW, BEEF-vdW, 4 runs (56 to 64 atoms): 2,207 to 3,471 s each on 32 vCPUs (AMD EPYC, Intel Xeon).", "single points in VASP, in rev-vdW-DF2, optB88-vdW, BEEF-vdW, 4 runs (32 to 40 atoms): 2,070 to 3,586 s each on 16 vCPUs (AMD EPYC).", "single points in VASP, in r²SCAN+rVV10, 4 runs (32 to 64 atoms): 1,733 to 4,419 s each on 32 vCPUs (AMD EPYC, Intel Xeon).", "single points in VASP, in rev-vdW-DF2, with spin, 2 runs (56 to 64 atoms): 479 to 866 s each on 32 vCPUs (AMD EPYC)."]}